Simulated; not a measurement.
{"series": "The size of Sc on a site of Hf in crystals with a gap, at the charge -1", "what_changes": "the host", "about": "These values are gathered from the members' own records, and the series may have further members that aren't given here. A pair of members is compared in the methods that have both. The methods disagree on it if two put it in opposite orders, each by more than any stated margin, and it's otherwise too close to tell if one is within that margin. Signs are counted likewise. A percentage is null where the mean size is within the margin. Agreement between methods doesn't show that they're right.", "quantities": [{"quantity": "the relaxation volume with the Fermi level tied to the valence band's edge, in Å³", "methods_and_checks": ["Plane-wave PAW DFT, from supercells' stresses, with each method on its own lattice. Against measurements, and as a share of their mean size, HSE06 missed the volumes of 12 dopants in Si, Ge, GaAs and diamond by 20% on average, the pressure shifts of 16 levels in Si, Ge, GaAs and InP by 19%, and the traceless dipoles of 6 defects in Si and diamond by 26%, with every clear sign right. Most of those levels' shifts are largely the band's own. No other host was checked, and so no oxide or nitride."], "members": [{"member": "monoclinic HfO2", "HSE06": 0.6, "DD-r²SCAN": 1.4, "r²SCAN": 1.2}, {"member": "polar Hf0.5Zr0.5O2 with its cations ordered", "HSE06": 0.8, "DD-r²SCAN": 1.0, "r²SCAN": 0.9}, {"member": "polar orthorhombic HfO2", "HSE06": 0.8, "DD-r²SCAN": 1.0, "r²SCAN": 1.0}, {"member": "zircon-type HfSiO4", "HSE06": 1.4, "DD-r²SCAN": 1.3, "r²SCAN": 1.4}], "agreement": {"margin": 0.7, "all methods": {"on_each_member's_sign": {"agree": 3, "disagree": 0, "too_close_to_tell": 1}, "on_each_pair's_order": {"agree": 0, "disagree": 0, "too_close_to_tell": 6}}, "DD-r²SCAN against HSE06": {"on_each_member's_sign": {"agree": 3, "disagree": 0, "too_close_to_tell": 1}, "on_each_pair's_order": {"agree": 0, "disagree": 0, "too_close_to_tell": 6}, "mean_difference": 0.275, "mean_absolute_difference_as_percent_of_the_mean_size": 36.1, "mean_absolute_difference_in_changes_between_members_as_percent_of_their_mean_size": null}, "r²SCAN against HSE06": {"on_each_member's_sign": {"agree": 3, "disagree": 0, "too_close_to_tell": 1}, "on_each_pair's_order": {"agree": 0, "disagree": 0, "too_close_to_tell": 6}, "mean_difference": 0.225, "mean_absolute_difference_as_percent_of_the_mean_size": 25.0, "mean_absolute_difference_in_changes_between_members_as_percent_of_their_mean_size": null}}}]}